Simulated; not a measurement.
{"formula": "La2Ta3Ge4", "space_group": "P2_1/c", "property": "orbital make-up of the electronic states", "method": {"name": "r²SCAN, with Löwdin's projections of the states", "program": "our DFT code", "known_error": "In our tests on 61 crystals, our DFT code and VASP agreed within 0.05 eV on a centre and 1 point on a share nine times in ten, but another choice of orbitals often changes a share by 10 to 60% of itself, and typically moves a centre by 0.1 eV, or by 0.3 for an early metal's d and 0.7 for a metal's p."}, "notes": ["Our DFT code projects the states on free atoms' orbitals, made orthogonal by Löwdin's method, and our own script averages over energy, so counts and shares are approximate.", "A shell's centre is the mean energy of the middle 80% of its filled states, over all its element's atoms, and its marks are the means around their 10% and 90% points. Its count includes its share of the bonds, so a formally empty shell has one too.", "Energies are from the Fermi level, and states are counted down to −12 eV, or −17 for La 5d, Ta 5d, Ge 4s and Ge 4p. A shell may have gaps between its marks, so its centre is a mean and needn't be a level. Weight in a distant band can pull a mark far out, and the centre too.", "Densities of states are of both spins, and are converged to about 5%, except beside narrow peaks and in dips. Those at the Fermi level are averaged over about 0.1 eV, so beside a steep edge they take in its tail.", "The rest of the states lies in shells that aren't named, such as most elements' outer s, or in no orbital, as between the atoms. Most metals' empty p shells aren't projected on, so their neighbours' counts and shares take in part of that weight.", "The d shell of La is wide enough to take in part of the neighbours' states, so its weight in the filled states and at the Fermi level can be too high.", "The f shell of La is empty in the free atom, so its count is mixed in from other states, and its weight in the filled states and at the Fermi level depends much on the projection.", "These states are calculated without spin–orbit coupling, which would split Ta 5d."], "values": {"filled_shells": {"La 5d": {"electrons_per_atom": 2.4, "centre_eV": -2.56, "lower_mark_eV": -8.1, "upper_mark_eV": -0.5}, "La 4f": {"electrons_per_atom": 0.2, "centre_eV": -1.79, "lower_mark_eV": -5.4, "upper_mark_eV": -0.3}, "Ta 5d": {"electrons_per_atom": 4.0, "centre_eV": -2.05, "lower_mark_eV": -5.9, "upper_mark_eV": -0.4}, "Ge 4s": {"electrons_per_atom": 1.3, "centre_eV": -8.91, "lower_mark_eV": -10.3, "upper_mark_eV": -6.0}, "Ge 4p": {"electrons_per_atom": 2.9, "centre_eV": -2.98, "lower_mark_eV": -6.5, "upper_mark_eV": -1.3}}, "states_at_the_fermi_level_per_eV_per_atom": 0.55, "mean_states_per_eV_per_atom_in_ranges_from_the_fermi_level": {"−1.5 to 0 eV": 0.63, "−0.3 to 0 eV": 0.52, "0 to 0.3 eV": 0.37, "0 to 1.5 eV": 0.49}, "shares_at_the_fermi_level_percent": {"Ta 5d": 59, "La 5d": 22, "Ge 4p": 11, "La 4f": 3, "Ge 4s": 1, "the rest": 5}, "states_at_the_fermi_level_per_eV_per_atom_of_its_element": {"La 5d": 0.53, "La 4f": 0.078, "Ta 5d": 0.96, "Ge 4s": 0.011, "Ge 4p": 0.13}}, "structure": {"cell": {"a": 7.31, "b": 7.283, "c": 7.218, "beta": 109.43}, "sites": [["La", "4e", 0.319, 0.1661, 0.4427], ["Ta", "2a", 0, 0, 0], ["Ta", "4e", 0.2364, 0.6685, 0.2522], ["Ge", "4e", 0.0042, 0.1339, 0.6338], ["Ge", "4e", 0.4019, 0.5483, 0.6301]], "relaxed_in": "r²SCAN", "starting_structure": "a guess, made by putting other elements into a known structure and scaling its cell"}, "ground_state": {"method": "r²SCAN", "program": "our DFT code", "energy_above_hull_meV_per_atom": 70, "magnetic_order": "none"}, "notes_on_the_results": {"notes": ["Within 1.5 eV of the Fermi level the density of states, per eV and atom and averaged over about 0.1 eV, is highest (0.83) at the lower end of that range. Within 1.5 eV of the Fermi level it is lowest (0.20) at +0.35 eV."]}, "run_times": {"this_property": ["Our DFT code, r²SCAN single point with density of states (18 atoms, 5×5×5 k-mesh, 900-point k-mesh for the density of states): 1.8 min on 16 vCPUs (Intel Xeon)."]}}